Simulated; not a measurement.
{"series": "Adsorption of compounds of Mo on Si(111), with one H on each top Si atom, beyond DFT", "what_changes": "the ligands", "about": "These values are gathered from the members' own records, and the series may have further members that aren't given here. A pair of members is compared in the methods that have both. The methods disagree on it if two put it in opposite orders, each by more than any stated margin, and it's otherwise too close to tell if one is within that margin. Signs are counted likewise. A percentage is null where the mean size is within the margin. Agreement between methods doesn't show that they're right.", "quantities": [{"quantity": "adsorption energy, in eV", "methods_and_checks": ["Plane-wave PAW DFT, with one adsorbate in a periodic slab's cell. A learned potential proposed the poses, r²SCAN+rVV10 relaxed the best, and the other functionals took its lowest structure, which they relaxed again on metals and left as it was elsewhere, so another form may be lower in them. Each value is for the lowest structure found in which the adsorbate stays whole, counted from the clean slab and the free adsorbate, and is negative for binding. A member that reacted in every start, or in effect in its lowest structure, is missing. Reactions weren't searched for and no barrier was calculated, so a member with no remark on a lower product may be only metastable too. Members can also differ in their cell, as each one's coverage shows, and unlike surfaces in their slab's thickness and in how fully they're ended. The methods beyond DFT are single points on r²SCAN+rVV10's structures. The RPA takes the whole slab and PBEsol's orbitals, and rSE adds renormalised single excitations. A CCSD(T)-corrected value is RPA+rSE's on the slab, or failing that r²SCAN+rVV10's, plus CCSD(T)'s difference from it on a capped cluster."], "members": [{"member": "MoO2Cl2", "note": "0.9 per nm²; no bond to the surface; the search also met a lower product of a reaction, at -0.43 eV in r²SCAN+rVV10; in r²SCAN+rVV10 its class is unchecked against measurements; in CCSD(T) its class is unchecked against measurements", "CCSD(T)-corrected": -0.34, "RPA+rSE": -0.34, "RPA": -0.26, "r²SCAN+rVV10": -0.3, "rev-vdW-DF2": -0.3, "RPBE-D3": -0.35, "HSE06-D3": -0.5, "ωB97M-V": -0.35}, {"member": "Mo(CO)6", "note": "0.9 per nm²; no bond to the surface; in r²SCAN+rVV10 its class is unchecked against measurements; in CCSD(T) its class is unchecked against measurements", "CCSD(T)-corrected": -0.3, "RPA+rSE": -0.29, "RPA": -0.25, "r²SCAN+rVV10": -0.28, "rev-vdW-DF2": -0.28, "RPBE-D3": -0.32, "HSE06-D3": -0.42, "ωB97M-V": -0.35}], "agreement": {"margin": 0.05, "all methods": {"on_each_member's_sign": {"agree": 2, "disagree": 0}, "on_each_pair's_order": {"agree": 0, "disagree": 0, "too_close_to_tell": 1}}, "RPA+rSE against CCSD(T)-corrected": {"on_each_member's_sign": {"agree": 2, "disagree": 0}, "on_each_pair's_order": {"agree": 0, "disagree": 0, "too_close_to_tell": 1}, "mean_difference": 0.005, "mean_absolute_difference_as_percent_of_the_mean_size": 1.6, "mean_absolute_difference_in_changes_between_members_as_percent_of_their_mean_size": null}, "RPA against CCSD(T)-corrected": {"on_each_member's_sign": {"agree": 2, "disagree": 0}, "on_each_pair's_order": {"agree": 0, "disagree": 0, "too_close_to_tell": 1}, "mean_difference": 0.065, "mean_absolute_difference_as_percent_of_the_mean_size": 20.3, "mean_absolute_difference_in_changes_between_members_as_percent_of_their_mean_size": null}, "r²SCAN+rVV10 against CCSD(T)-corrected": {"on_each_member's_sign": {"agree": 2, "disagree": 0}, "on_each_pair's_order": {"agree": 0, "disagree": 0, "too_close_to_tell": 1}, "mean_difference": 0.03, "mean_absolute_difference_as_percent_of_the_mean_size": 9.4, "mean_absolute_difference_in_changes_between_members_as_percent_of_their_mean_size": null}, "rev-vdW-DF2 against CCSD(T)-corrected": {"on_each_member's_sign": {"agree": 2, "disagree": 0}, "on_each_pair's_order": {"agree": 0, "disagree": 0, "too_close_to_tell": 1}, "mean_difference": 0.03, "mean_absolute_difference_as_percent_of_the_mean_size": 9.4, "mean_absolute_difference_in_changes_between_members_as_percent_of_their_mean_size": null}, "RPBE-D3 against CCSD(T)-corrected": {"on_each_member's_sign": {"agree": 2, "disagree": 0}, "on_each_pair's_order": {"agree": 0, "disagree": 0, "too_close_to_tell": 1}, "mean_difference": -0.015, "mean_absolute_difference_as_percent_of_the_mean_size": 4.7, "mean_absolute_difference_in_changes_between_members_as_percent_of_their_mean_size": null}, "HSE06-D3 against CCSD(T)-corrected": {"on_each_member's_sign": {"agree": 2, "disagree": 0}, "on_each_pair's_order": {"agree": 0, "disagree": 0, "too_close_to_tell": 1}, "mean_difference": -0.14, "mean_absolute_difference_as_percent_of_the_mean_size": 43.7, "mean_absolute_difference_in_changes_between_members_as_percent_of_their_mean_size": null}, "ωB97M-V against CCSD(T)-corrected": {"on_each_member's_sign": {"agree": 2, "disagree": 0}, "on_each_pair's_order": {"agree": 0, "disagree": 0, "too_close_to_tell": 1}, "mean_difference": -0.03, "mean_absolute_difference_as_percent_of_the_mean_size": 9.4, "mean_absolute_difference_in_changes_between_members_as_percent_of_their_mean_size": null}}}]}